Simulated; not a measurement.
{"material": "Pnnm RuAs₂(101) on I-42m Cu₂CdSnTe₄(001)", "family": "junctions of semiconductors and insulators", "design": {"substrate": "Cu2CdSnTe4", "film": "RuAs2", "fit": 1}, "method": "One abrupt interface between two stoichiometric slabs in vacuum, at 0 K, with the film strained to the substrate. Indices are on the axes of each space group's standard setting. Each crystal was relaxed beforehand in r²SCAN+rVV10 in VASP. The learned potential PET-MAD ranked its faces and endings, and with D3 chose the arrangement, and but for magnetic metals and some other magnets set the film's thinning and inner displacements and each slab's far face, which DFT holds as they are. r²SCAN+rVV10 in our DFT code (PAW, 480 eV, dipole correction) relaxed up to 6 Å on each side of the interface, and the same atoms of each slab alone, for up to three pairs of endings. The values are those of the pair with the highest work of separation less the cost of its two cuts, which is the potential's less what the bare slabs gain in DFT. Band edges are those of the unstrained bulk crystals in HSE06, plus any spin–orbit shift from r²SCAN in VASP, lined up by the atoms' potentials in each slab's middle, and followed to the interface along any field there.", "check_against_measurements": {"summary": "The valence offsets were compared with published measurements on 103 pairs, whatever face was measured, and the conduction offsets on 40, many of them derived from measured gaps. They were 0.91 and 0.93 eV off (root mean square). Half of the valence offsets were within 0.38 eV, but 19 missed by over 1 eV, and the worst by 3.9 eV. Sorted afterwards, those with a face that is said to be made neutral by a partly filled plane, or with a warning of a field, did no better than predicting no change, and those with a gap of over 6 eV were about 1.2 eV off. The work and the dipole are unchecked. About a fifth of the library was added after this comparison: most of its magnets, ordered alloys and semimetals, every crystal of over 24 atoms, and those with Pr, Nd or a noble gas.", "properties": {"valence offset": {"bar": "missed, with a mean error in a change of 0.92 eV, against a bar of 0.35 and 1.76 for predicting no change", "least_change_taken_as_resolved": "0.95 eV"}, "conduction offset": {"bar": "missed, with a mean error in a change of 0.70 eV, against a bar of 0.35 and 1.42 for predicting no change", "least_change_taken_as_resolved": "0.95 eV"}}}, "warnings": ["Spin–orbit coupling may close or invert Cu₂CdSnTe₄'s gap, which these edges don't allow for, so they may be out by a few tenths of an eV.", "Nothing tests how far the two crystals would react in time, or whether this interface could be grown. Other faces, endings or oxygen contents can give very different values."], "caution": "Some of these results are doubtful; see the notes after them.", "substrate": {"formula": "Cu2CdSnTe4", "space_group": "I-42m", "lattice_lengths_A": [6.214, 6.214, 12.35], "face": "(001)", "cells_in_the_ending": 1, "outer_planes_before_relaxing": "Cu, Te₂ at 1.3 Å (the cut goes through a plane of Cu₂, and leaves it partly filled, with Cu)", "on_the_relaxed_bare_face": "each element's outermost atom lies at a depth of 0.0 Å for Te, 0.0 Å for Cu, 1.7 Å for Cd and 1.8 Å for Sn", "hse06_gap_eV": 0.51, "r2scan_rvv10_gap_without_spin_orbit_coupling_eV": 0.17, "spin_orbit_coupling_included": true, "bare_ionisation_energy_eV": 4.87, "bare_electron_affinity_eV": 4.36}, "film": {"formula": "RuAs2", "space_group": "Pnnm", "lattice_lengths_A": [5.427, 6.193, 2.992], "face": "(101)", "cells_in_the_ending": 1, "outer_planes_before_relaxing": "As₂, Ru₂ at 0.4 Å, As₂ at 0.9 Å, As₂ at 2.6 Å", "on_the_relaxed_bare_face": "each element's outermost atom lies at a depth of 0.0 Å for As and 0.4 Å for Ru", "note": "The lattice lengths are the unstrained crystal's, and the bare levels the strained film's.", "hse06_gap_eV": 1.0, "r2scan_rvv10_gap_without_spin_orbit_coupling_eV": 0.62, "spin_orbit_coupling_included": true, "bare_ionisation_energy_eV": 5.33, "bare_electron_affinity_eV": 4.33}, "fit": "1 cell of RuAs₂(101) on 1 of Cu₂CdSnTe₄(001), with [10-1] along [100], in 38.6 Å² and 86 atoms; the film is strained by +0.3% and +0.3% in the plane and −0.1% along its normal", "values": {"valence_offset_eV": -0.41, "conduction_offset_eV": 0.08, "work_of_separation_J_per_m2": 1.32, "shortest_distance_across_A": 2.51, "interface_dipole_eV": 0.05, "alignment": "between types I and II, as the two conduction edges are nearly level"}, "standard_errors": {}, "definitions": {"valence_offset_eV": "The film's valence edge less the substrate's.", "conduction_offset_eV": "The film's conduction edge less the substrate's.", "work_of_separation_J_per_m2": "The energy to part the interface into two relaxed slabs, with the film still strained.", "shortest_distance_across_A": "The shortest distance between an atom of the substrate and one of the film.", "interface_dipole_eV": "How far joining raises the film's levels against the substrate's, from where a common vacuum level puts them."}, "search": ["the learned potential PET-MAD, with D3's dispersion, relaxed 32 placings, and has a work of separation of 1.27 J/m² for this one", "Cu₂CdSnTe₄ ends, before relaxing and in one cell of its face, in Cu, Te₂ at 1.3 Å (the cut goes through a plane of Cu₂, and leaves it partly filled, with Cu)", "RuAs₂ ends, before relaxing and in one cell of its face, in As₂, Ru₂ at 0.4 Å, As₂ at 0.9 Å, As₂ at 2.6 Å"], "other_endings": [], "bonding": "shortest distance across 2.51 Å (As–Cu, the film's atom first); contacts within 1.17 times their covalent radii and 0.7 Å of both atoms' shortest: As–Cu 5.2 per nm² at 2.51–2.53 Å, Ru–Cu 2.6 per nm² at 2.67 Å, Ru–Te 5.2 per nm² at 2.69–2.71 Å", "structure": {"cell_A": [[6.214, 0.0, 0.0], [0.0, 6.214, 0.0], [0.0, 0.0, 60.48]], "symbols": "Cu Te Te Cd Sn Te Te Cu Cu Te Te Cd Sn Te Te Cu Cu Te Te Cd Sn Te Te Cu Cu Te Te Cd Sn Te Te Cu As As Ru Ru As As As As Ru Ru As As As As Ru Ru As As As As Ru Ru As As As As Ru Ru As As As As Ru Ru As As As As Ru Ru As As As As Ru Ru As As As As Ru Ru As As", "substrate_atoms": 32, "positions_from_the_learned_potential_A": [[3.11, 0.03, 7.41], [4.88, 1.68, 7.41], [1.37, 4.56, 7.41], [3.1, 3.1, 9.12], [6.21, 6.21, 9.19], [1.55, 1.54, 10.93], [4.66, 4.67, 10.92], [0.0, 3.11, 12.25], [3.11, 0.0, 12.25], [1.57, 4.65, 13.59], [4.65, 1.57, 13.59], [0.0, 0.0, 15.34], [3.11, 3.11, 15.34], [4.65, 4.65, 17.09], [1.57, 1.57, 17.09], [3.11, 0.0, 18.43], [0.0, 3.11, 18.43], [4.67, 1.54, 19.76], [1.54, 4.67, 19.76], [3.11, 3.11, 21.51], [0.0, 0.0, 21.51], [1.54, 1.54, 23.27], [4.67, 4.67, 23.27], [0.0, 3.11, 24.6], [3.11, 0.0, 24.6], [1.6, 4.61, 25.88], [4.56, 1.64, 25.95], [0.04, 0.15, 27.54], [2.97, 3.06, 27.91], [5.29, 4.23, 29.22], [2.27, 0.39, 29.29], [0.94, 2.56, 29.58], [6.17, 5.14, 53.06], [3.06, 0.32, 53.07], [0.82, 1.11, 52.61], [3.93, 4.35, 52.6], [1.67, 3.43, 52.49], [4.78, 2.02, 52.49], [4.71, 5.12, 50.51], [1.61, 0.35, 50.51], [5.52, 1.19, 50.09], [2.41, 4.27, 50.09], [0.15, 3.44, 49.69], [3.26, 2.02, 49.69], [3.24, 5.11, 47.94], [0.14, 0.35, 47.94], [4.06, 1.18, 47.5], [0.95, 4.28, 47.5], [4.87, 3.45, 47.05], [1.77, 2.01, 47.05], [1.8, 5.11, 45.33], [4.91, 0.35, 45.32], [2.61, 1.18, 44.88], [5.72, 4.28, 44.88], [3.42, 3.45, 44.44], [0.32, 2.01, 44.44], [0.35, 5.11, 42.71], [3.46, 0.35, 42.71], [1.16, 1.18, 42.26], [4.27, 4.28, 42.26], [1.97, 3.45, 41.82], [5.09, 2.01, 41.82], [5.11, 5.11, 40.09], [2.01, 0.35, 40.09], [5.93, 1.18, 39.65], [2.82, 4.28, 39.65], [0.53, 3.45, 39.2], [3.64, 2.01, 39.2], [3.67, 5.11, 37.47], [0.56, 0.35, 37.47], [4.48, 1.18, 37.03], [1.37, 4.28, 37.03], [5.29, 3.45, 36.58], [2.19, 2.01, 36.58], [2.21, 5.12, 34.86], [5.31, 0.34, 34.86], [3.03, 1.17, 34.41], [6.13, 4.29, 34.43], [3.84, 3.46, 33.99], [0.73, 2.0, 33.98], [0.75, 5.12, 32.22], [3.87, 0.3, 32.2], [1.63, 1.19, 31.81], [4.71, 4.24, 31.86], [2.4, 3.49, 31.39], [5.55, 1.99, 31.54]], "relaxed_positions_A": [[3.11, 0.03, 7.41], [4.88, 1.68, 7.41], [1.37, 4.56, 7.41], [3.1, 3.1, 9.12], [6.21, 6.21, 9.19], [1.55, 1.54, 10.93], [4.66, 4.67, 10.92], [0.0, 3.11, 12.25], [3.11, 0.0, 12.25], [1.57, 4.65, 13.59], [4.65, 1.57, 13.59], [0.0, 0.0, 15.34], [3.11, 3.11, 15.34], [4.65, 4.65, 17.09], [1.57, 1.57, 17.09], [3.11, 0.0, 18.43], [0.0, 3.11, 18.43], [4.67, 1.54, 19.76], [1.54, 4.67, 19.76], [3.11, 3.11, 21.51], [0.0, 0.0, 21.51], [1.54, 1.54, 23.27], [4.67, 4.67, 23.27], [0.0, 3.11, 24.6], [3.11, 0.0, 24.6], [1.62, 4.6, 25.89], [4.55, 1.65, 25.96], [0.09, 0.2, 27.51], [2.97, 3.07, 27.94], [5.3, 4.26, 29.17], [2.32, 0.42, 29.27], [0.89, 2.54, 29.53], [6.17, 5.17, 53.0], [3.07, 0.35, 53.0], [0.83, 1.14, 52.54], [3.93, 4.39, 52.53], [1.67, 3.47, 52.42], [4.78, 2.06, 52.42], [4.71, 5.15, 50.44], [1.61, 0.38, 50.44], [5.52, 1.22, 50.02], [2.41, 4.31, 50.02], [0.15, 3.47, 49.62], [3.26, 2.06, 49.62], [3.25, 5.15, 47.87], [0.15, 0.39, 47.87], [4.06, 1.21, 47.43], [0.95, 4.32, 47.43], [4.87, 3.48, 46.98], [1.77, 2.05, 46.98], [1.8, 5.15, 45.26], [4.91, 0.39, 45.25], [2.62, 1.21, 44.81], [5.72, 4.32, 44.81], [3.43, 3.48, 44.37], [0.32, 2.05, 44.37], [0.35, 5.15, 42.64], [3.46, 0.39, 42.64], [1.17, 1.21, 42.19], [4.27, 4.32, 42.19], [1.98, 3.48, 41.75], [5.09, 2.05, 41.75], [5.12, 5.15, 40.02], [2.02, 0.39, 40.02], [5.93, 1.21, 39.58], [2.82, 4.32, 39.58], [0.53, 3.48, 39.13], [3.64, 2.05, 39.13], [3.67, 5.15, 37.4], [0.57, 0.39, 37.4], [4.49, 1.21, 36.96], [1.38, 4.32, 36.96], [5.3, 3.48, 36.51], [2.19, 2.05, 36.51], [2.21, 5.16, 34.79], [5.32, 0.38, 34.79], [3.04, 1.21, 34.33], [6.14, 4.33, 34.36], [3.83, 3.5, 33.92], [0.74, 2.05, 33.93], [0.72, 5.16, 32.14], [3.83, 0.32, 32.12], [1.61, 1.24, 31.75], [4.69, 4.27, 31.8], [2.37, 3.52, 31.3], [5.52, 2.02, 31.44]], "largest_force_eV_per_A": 0.054}, "notes_on_the_results": {"known_limit": "Our DFT code often warns that a k-mesh, which is shifted off Γ, lacks the crystal's symmetry. For 107 bulk crystals with that warning, the HSE06 gaps were within 0.1 eV of VASP's. Its effect on the slabs is untested. ", "warnings": ["Cu₂CdSnTe₄'s bare levels, and so the dipole, are those of its partly filled plane, and may be far from a real surface's. So may the line-up, where the crystals hardly bond.", "The slab of RuAs₂ carries a field, by which its levels are put 0.21 eV lower at the interface than in its middle. The values are less sure for that.", "Alone, the slab of RuAs₂ has states deep in its gap, as a face that isn't fully reconstructed does. Its bare levels, the dipole and the work may therefore be far from a real surface's, and so may the line-up where the crystals hardly bond.", "The joined cell has next to no gap in r²SCAN, so the offsets depend on how the states there are filled.", "The joined cell has rearranged, moving an atom of Cu in Cu₂CdSnTe₄ by 1.6 Å, and another search could end elsewhere.", "Alone, the slab of Cu₂CdSnTe₄ has rearranged, moving an atom of Cu by 1.3 Å. Its bare levels are that slab's, and the work is measured against it."]}, "run_times": ["structure search with the learned potential PET-MAD and D3 (86 atoms): 151 s on 16 vCPUs (AMD EPYC).", "r²SCAN+rVV10 potentials and edges of a bulk crystal in our DFT code, 2 runs (6 to 8 atoms): 8 to 9 s each on 16 vCPUs (AMD EPYC).", "HSE06 band edges of a bulk crystal in our DFT code, 2 runs (6 to 8 atoms): 8 to 22 s each on 16 vCPUs (AMD EPYC, Intel Xeon).", "r²SCAN+rVV10 relaxation of a slab in our DFT code, 3 runs (32 to 86 atoms): 60 to 1,897 s each on 16 vCPUs (Intel Xeon).", "r²SCAN+rVV10 single point of a slab in our DFT code, 3 runs (32 to 86 atoms): 33 to 417 s each on 16 vCPUs (Intel Xeon)."]}